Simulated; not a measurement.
{"property": "binding of a point defect to a dislocation", "host": "Ta", "host_structure": "bcc", "dislocation": "⟨100⟩ edge dislocation", "burgers_vector": "⟨100⟩, 3.28 Å long", "line": "⟨011⟩", "glide_plane": "{011}", "defect": "Zr in place of Ta", "series": ["Substitutes for Ta, and its vacancy, at the ⟨100⟩ edge dislocation in Ta, by defect", "Zr in place of Ta at the dislocations of Ta, by dislocation", "Substitutional Zr at the ⟨100⟩ edge dislocation in bcc elements, by host"], "definition": "The defect's energy in the perfect crystal less that at its best place found at the core, each over the same cell without it, so that a positive value means attraction. The defect is defined by the atoms added and removed, and may take any shape.", "cell": "A periodic cell of 408 atoms, 9.3 Å long along the line, has two straight dislocations of opposite sign. Each lies 19 Å from the nearest other, and the cell was strained to cancel its mean normal stresses across the line, which leaves shear stresses of up to 0.1 GPa. One dislocation takes the defect.", "method": "Plane-wave PAW DFT in our DFT code, at 0 K, with no vibrations or spin–orbit coupling. Every run has a cutoff of 330 eV (the middle of its fade, and below the program's default for many elements), with our DFT code's larger frozen core for Ta, and Gaussian smearing of 0.25 eV. PBEsol relaxed the structures, at its own lattice. The values in r²SCAN and RPBE are single points on those, scaled to each one's own volume. Each supercell's energy follows our DFT code's search for lower electronic states, magnetic ones included. The reference is a perfect supercell of 252 atoms with the same length along the line. Forces are under 0.02 eV/Å, with the atoms over 11 Å across the line from the defect held, on a 1×1×2 k-mesh that is shifted by a quarter step. Half-shifted meshes of 2×2×7 and 3×3×7 in the two cells, run from the same moments with no new search, change PBEsol's binding by +0.01 eV, which is added to each method's value. They also decide between places within 0.08 eV.", "search": "At the core the learned potential PET-MAD made 47 relaxations, from unlike sites and from random leaps. DFT relaxed 4 structures: the lowest of those and some sites picked for their strain or bonding. The perfect crystal was searched likewise, with 1 in DFT.", "known_errors": "This kind of calculation narrowly missed its check against measurements. r²SCAN gave 9 of 13 bindings within a factor of 1.5 (median error 18%), while H in Al, N in Fe, O in Ta and Ag in Al were 36 to 70% too weak. Differences between like cases had 13 of 16 signs right, but a median error of 53%, where 50% was allowed. That covers only the hosts Al, Fe, Ni, Cu, Ag, Ta and W. In a test with embedded-atom potentials, this cell bound a vacancy 25% more strongly in W and 1% more strongly in Fe than a cell over twice as wide. In 5 DFT repeats, a line at least half as long again changed the binding by 0.015 eV (3%) on average. In 11 random cases, a search twice as wide and from another seed changed none by over 0.03 eV (3%). On nine bindings in Al, Cu, Mo and W, eight of them in smaller cells, r²SCAN in VASP differed by 0.012 eV (2%) on average, and by at most 0.035 eV (9%). On 27 in Al, Nb and Ta it differed by 0.029 eV (4%) on average, and most for Fe, whose moments differed too: by 0.12 eV (14%) in Ta, and by 0.23 eV in Nb, where our DFT code found no binding. In 58 tests of r²SCAN, PBEsol and RPBE on small cells, these settings gave forces within 0.5% of those at 600 eV with the default cores.", "binding_energy_eV": {"PBEsol": 1.23, "r²SCAN": 1.32, "RPBE": 1.19}, "agreement": "All find attraction. They span 0.13 eV, or 10% of their mean size.", "by_place": {"about": "PBEsol's binding at each unlike place that it relaxed, on the relaxations' mesh, plus the finer meshes' change of the best place's binding. So the other rows can be 0.1 eV off.", "columns": ["x from the core's middle (Å)", "y", "the clean site's volume (% over the crystal's)", "nearest atoms", "binding (eV)"], "rows": [[0.4, 1.4, 23.6, "9 Ta at 2.68–3.29 Å", 1.23], [-1.2, 1.4, 15.1, "9 Ta at 2.67–3.33 Å", 1.14], [-13.6, -0.2, 0.0, "14 Ta at 2.88–3.30 Å", 0.0, "between the dislocations"], [0.2, -0.9, -9.6, "9 Ta at 2.70–2.96 Å", -0.14]]}, "structures_in_PBEsol": {"about": "Of the main states. Atoms are given in Å from the guest, with z along the line, and at the core y normal to {011}. The crystal's nearest neighbours are 2.84 Å apart. A Löwdin charge depends on its basis, and suits only a comparison of the two places.", "clean_core": {"atoms_unlike_the_crystal's_by_common_neighbour_analysis_in_4.64_ang_of_line": {"other": 10}}, "at_the_core": {"ang_from_the_core's_middle": 1.5, "side": "away from the extra half-plane (stretched)", "clean_site's_Voronoi_volume_percent_over_the_crystal's": 23.6, "nearest_atoms": "9 Ta at 2.68–3.29 Å", "ang_off_its_site": 0.3, "host_atoms_that_moved_over_0.3_bonds": 0, "Lowdin_charge_e": 0.14, "moment_added_to_the_cell_muB": 0.0, "atoms": ["Zr 0.00 0.00 0.00", "Ta -0.01 -2.68 0.00", "Ta -1.80 2.29 0.00", "Ta 1.84 2.31 0.00", "Ta 0.03 2.21 -2.32", "Ta 0.03 2.21 2.33", "Ta 2.30 0.28 2.32", "Ta 2.30 0.28 -2.32", "Ta -2.23 0.26 -2.39", "Ta -2.23 0.26 2.41", "Ta 2.81 -2.09 0.00", "Ta -2.85 -2.09 0.00", "Ta 1.37 -2.28 -2.34", "Ta 1.36 -2.28 2.34", "Ta -1.42 -2.34 -2.30", "Ta -1.42 -2.34 2.31", "Ta -3.99 0.37 0.00", "Ta 4.03 0.36 0.00"]}, "in_the_perfect_crystal": {"nearest_atoms": "14 Ta at 2.89–3.29 Å", "ang_off_its_site": 0.0, "host_atoms_that_moved_over_0.3_bonds": 0, "Lowdin_charge_e": -0.04, "moment_added_to_the_cell_muB": 0.0, "atoms": ["Zr 0.00 0.00 0.00", "Ta 1.67 0.00 -2.36", "Ta -1.67 0.00 2.36", "Ta -1.67 0.00 -2.36", "Ta 1.67 0.00 2.36", "Ta -1.67 -2.36 0.00", "Ta 1.67 -2.36 0.00", "Ta 1.67 2.36 0.00", "Ta -1.67 2.36 0.00", "Ta 0.00 -2.33 -2.32", "Ta 0.00 -2.33 2.32", "Ta 0.00 2.33 2.32", "Ta 0.00 2.33 -2.32", "Ta -3.29 0.00 0.00", "Ta 3.29 0.00 0.00"]}}, "run_times": ["PBEsol relaxation of the host alone in the dipole's cell, with a search for lower electronic states, in our DFT code (408 atoms): 94 s on one H100.", "a search of a defect's sites and shapes, with the learned potential PET-MAD, 2 runs (252 to 408 atoms): 76 to 196 s each on 16 vCPUs (AMD EPYC).", "PBEsol relaxation of the defect in the dipole's cell, with a search for lower electronic states, in our DFT code, 4 runs (408 atoms): 93 to 98 s each on one H100.", "PBEsol single point of the host alone in the dipole's cell, on a finer mesh, in our DFT code (408 atoms): 31 s on one H100.", "PBEsol single point of the defect in the dipole's cell, on a finer mesh, in our DFT code (408 atoms): 33 s on one H100.", "r²SCAN single point of the defect in the dipole's cell, with a search for lower electronic states, in our DFT code (408 atoms): 146 s on one H100.", "r²SCAN single point of the host alone in the dipole's cell, with a search for lower electronic states, in our DFT code (408 atoms): 131 s on one H100.", "RPBE single point of the defect in the dipole's cell, with a search for lower electronic states, in our DFT code (408 atoms): 79 s on one H100.", "RPBE single point of the host alone in the dipole's cell, with a search for lower electronic states, in our DFT code (408 atoms): 87 s on one H100.", "PBEsol relaxation of the host alone in the perfect supercell, with a search for lower electronic states, in our DFT code (252 atoms): 33 s on one H100.", "PBEsol relaxation of the defect in the perfect supercell, with a search for lower electronic states, in our DFT code (252 atoms): 36 s on one H100.", "PBEsol single point of the host alone in the perfect supercell, on a finer mesh, in our DFT code (252 atoms): 27 s on one H100.", "PBEsol single point of the defect in the perfect supercell, on a finer mesh, in our DFT code (252 atoms): 22 s on one H100.", "r²SCAN single point of the defect in the perfect supercell, with a search for lower electronic states, in our DFT code (252 atoms): 53 s on one H100.", "r²SCAN single point of the host alone in the perfect supercell, with a search for lower electronic states, in our DFT code (252 atoms): 57 s on one H100.", "RPBE single point of the defect in the perfect supercell, with a search for lower electronic states, in our DFT code (252 atoms): 32 s on one H100.", "RPBE single point of the host alone in the perfect supercell, with a search for lower electronic states, in our DFT code (252 atoms): 38 s on one H100."]}